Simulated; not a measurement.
{"formula": "Ta2TeSe8", "space_group": "I422", "property": "plasma frequency and Fermi velocity", "method": {"name": "r²SCAN+rVV10", "program": "The DFT code and BoltzTraP2 26.3.1", "known_error": "In our tests on 28 metals, its plasma frequencies missed the measured ones by 13% in the median and were mostly too high, most of all in the magnets Fe and FeSn, at 1.7 and 2.6 times the measured."}, "notes": ["BoltzTraP2 interpolated the bands from 14671 irreducible k-points. The sums over the Fermi surface are at 300 K, without spin–orbit coupling. The plasma frequency is Drude's, unscreened. All electrons are taken to have one mean free path λ, which isn't calculated. Correlations that make electrons heavier are left out."], "caution": "Some of these results are doubtful; see the notes after them.", "values": {"plasma_frequency_eV": 1.19, "rms_fermi_velocity_1e5_m_per_s": 4.17, "resistivity_times_mean_free_path_1e-16_ohm_m2": 160, "lowest_plasma_frequency_eV": 0.38, "highest_plasma_frequency_eV": 1.99, "resistivity_times_mean_free_path_along_best_axis_1e-16_ohm_m2": 58.4, "resistivity_times_mean_free_path_along_worst_axis_1e-16_ohm_m2": null}, "structure": {"cell": {"a": 9.497, "c": 12.76}, "sites": [["Ta", "4c", 0, 0.5, 0], ["Ta", "4d", 0, 0.5, 0.25], ["Te", "4e", 0, 0, 0.1067], ["Se", "16k", 0.0475, 0.2834, 0.369], ["Se", "16k", 0.1204, 0.3096, 0.8811]], "relaxed_in": "r²SCAN+rVV10", "starting_structure": "a guess, made by putting other elements into another crystal's structure, and relaxing or resizing it with learned potentials"}, "ground_state": {"method": "r²SCAN+rVV10", "program": "dft", "energy_above_hull_meV_per_atom": 16, "magnetic_order": "none"}, "notes_on_the_results": {"notes": ["The plasma frequency is 0.38 eV in the ab plane and 1.99 along c, with a root mean square of 1.19. On their own k-mesh, these sums have 0.081 states per eV and atom at the Fermi level.", "The resistivity times λ is 1200 × 10⁻¹⁶ Ω m² in the ab plane and 58.4 along c, with a harmonic mean of 160. A product of over 999 isn't given as a value, since it is only rough, and the k-mesh's noise can make it far too low.", "Its free electrons move almost only along one direction. Such a metal often opens a gap by a Peierls distortion, which needs a larger cell or less symmetry than the relaxation allows.", "In this method it has few carriers, whose number rests on a slight overlap of the bands, so these figures are only rough.", "The remaining notes are on the crystal's structure and ground state.", "The ground state's bands, in r²SCAN+rVV10, touch or overlap only slightly, and that functional can close a real gap."]}, "run_times": {"this_property": ["r²SCAN+rVV10 single point with band energies, 32 runs (22 atoms, 75 k-points): from 22 s (bands at 18 k-points) to 7.8 min (bands at 1,128 k-points) on 16 vCPUs (AMD EPYC), summing to 2.7 h.", "BoltzTraP2, band interpolation and Boltzmann transport, 6 runs (22 atoms, 3 bands): from 2 s (102 irreducible k-points) to 23 s (1,800 irreducible k-points) on 4 vCPUs (AMD EPYC), summing to 40 s.", "BoltzTraP2, band interpolation and Boltzmann transport, 2 runs (22 atoms, 3 bands): 1.9 min (5,214 irreducible k-points) and 20 min (14,671 irreducible k-points) on 32 vCPUs.", "Together these used 55 vCPU-hours."]}}